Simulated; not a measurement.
{"formula": "Sc4RhIn12", "space_group": "Im-3m", "property": "plasma frequency and Fermi velocity", "method": {"name": "r²SCAN", "program": "The DFT code and BoltzTraP2 26.3.1", "known_error": "In our tests on 28 metals, its plasma frequencies missed the measured ones by 13% in the median and were mostly too high, most of all in the magnets Fe and FeSn, at 1.7 and 2.6 times the measured."}, "notes": ["BoltzTraP2 interpolated the bands from 946 irreducible k-points. The sums over the Fermi surface are at 300 K, without spin–orbit coupling. The plasma frequency is Drude's, unscreened. All electrons are taken to have one mean free path λ, which isn't calculated. Correlations that make electrons heavier are left out."], "structure": {"cell": {"a": 9.154}, "sites": [["Sc", "8c", 0.25, 0.25, 0.25], ["Rh", "2a", 0, 0, 0], ["In", "12d", 0.25, 0, 0.5], ["In", "12e", 0.2813, 0, 0]], "relaxed_in": "r²SCAN", "starting_structure": "a guess, made by putting other elements into a known structure and scaling its cell"}, "values": {"plasma_frequency_eV": 3.38, "rms_fermi_velocity_1e5_m_per_s": 5.76, "resistivity_times_mean_free_path_1e-16_ohm_m2": 26.0}, "ground_state": {"method": "r²SCAN", "program": "dft", "energy_above_hull_meV_per_atom": 76, "magnetic_order": "none"}, "notes_on_the_results": {"notes": ["On their own k-mesh, these sums have 0.30 states per eV and atom at the Fermi level."]}, "run_times": {"this_property": ["r²SCAN single point with band energies (17 atoms, 5×5×5 k-mesh, bands at 16 k-points): 10 s on 4 vCPUs (AMD EPYC).", "r²SCAN single point with band energies, 10 runs (17 atoms, 5×5×5 k-mesh): from 9 s (bands at 34 k-points) to 74 s (bands at 946 k-points) on 16 vCPUs, summing to 6.3 min.", "BoltzTraP2, band interpolation and Boltzmann transport, 6 runs (17 atoms, 6 bands): from 4 s (16 irreducible k-points) to 16 s (946 irreducible k-points) on 4 vCPUs (AMD EPYC), summing to 44 s.", "Together these used 1.7 vCPU-hours."]}}